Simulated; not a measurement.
{"subject": "Segregation of Cl to the (11-22)[1-100] symmetric tilt boundary of Ru (hcp)", "series": ["Guests at the (11-22)[1-100] symmetric tilt boundary of Ru (hcp), in which the guest changes", "Cl at the grain boundaries of Ru (hcp), in which the boundary changes", "Cl at the (11-22)[1-100] symmetric tilt boundary of hcp metals, in which the host changes"], "method": "Plane-wave PAW r²SCAN, at a cutoff of 450 eV, with no spin–orbit coupling, zero-point energy or entropy. The periodic cell has 176 sites and one guest for every 0.95 nm² of the boundary, 10.1 Å from its images. Its size is fixed, and its second boundary, whose atoms are held, is 12.7 Å away. The learned potential PET-MAD proposed forms at the boundary from 46 starts. r²SCAN relaxed 5 of those forms, mostly the likeliest to be lowest. The perfect crystal, in a cell of 96 sites, was searched likewise. The starts had the guest both on sites and in holes, and an atom that it replaces goes to the perfect crystal. A guest beside a vacancy wasn't tried, and a large one may lie lower there. Relaxations ran to 0.015 eV/Å, looser than the program's default, on 4 k-points with a Gaussian smearing of 0.25 eV. Each energy is a single point on 25 k-points, at a smearing of 0.15 eV, with a search for lower electronic states, extrapolated to no smearing. In those the program solves a few k-points and interpolates to the rest, which isn't its default, and the search's trials take a coarser mesh. The other cells' meshes are about as dense. The other methods are such single points on r²SCAN's lowest structures, scaled to their own volume of Ru: PBEsol (390 eV, lengths × 0.9954) and RPBE (390 eV, lengths × 1.0116). Neighbours are an element's atoms up to 1.25 times as far as its nearest. A segregation energy is a form's energy less that of the guest's lowest form in the perfect crystal, so a negative one means that the boundary binds it. Whether the guest would dissolve or precipitate isn't tested.", "known_errors": "In our tests on 14 cases in metals, twice the area moved the lowest segregation energy by 0.04 eV on average (6% of the mean size, and at most 0.20 eV), and the change in the work of separation by 0.05 eV on average (5% of the mean size, and at most 0.39 eV). Harder searches on other potentials found a form over 0.05 eV lower, in the bulk or at the boundary, in none of 40 random cases, and on the faces in 1 of 40.", "lab_check": "This sort missed its lab check, of segregation energies in metals. Differences between guests' enthalpies in one metal were off by 0.43 eV, or 139% of their measured size. The median of three of our higher-energy boundaries stood for a polycrystal. Ours is the lowest site's energy at 0 K, while a measurement is made hot, and averages over many sites.", "clean_boundary": {"method": "r²SCAN", "crystal": "hcp", "disorientation_deg": 64.8, "energy_J_m2": 0.768, "excess_volume_A": 0.13, "work_of_separation_J_m2": 6.07, "roomiest_hole_radius_A": 2.03, "roomiest_hole_radius_in_the_bulk_A": 1.89, "repeat_in_coincidence_cells": 1, "found_by": "A search of 2,347 trials on interatomic potentials, ranked by the learned PET-MAD, varied the grains' slide, the boundary's number of atoms and its repeat, at the crystal's composition. r²SCAN relaxed the lowest candidates, and this is the lowest of those that ended soundly, or the simplest that ties with it."}, "in_the_perfect_crystal": [{"form": "in place of Ru", "r²SCAN": {"site_without_the_guest": {"neighbours": "12 Ru at a mean 2.67 Å", "Voronoi_volume_A3": 13.5}, "guest_off_that_site_A": 0.53, "guest_to_neighbours_A": {"Ru": [2.31, 2.31, 2.31, 2.82, 2.82, 2.82, 2.82, 2.83, 2.83]}, "guest_Voronoi_volume_A3": 14.2, "largest_move_of_the_host_A": 0.08, "guest_Bader_charge_e": -0.48}}], "at_the_boundary": [{"form": "in place of Ru, 0.9 Å from the plane", "such_places_per_nm2": 16.92, "r²SCAN": {"site_without_the_guest": {"neighbours": "11 Ru at a mean 2.66 Å", "Voronoi_volume_A3": 13.8}, "guest_off_that_site_A": 0.6, "guest_to_neighbours_A": {"Ru": [2.29, 2.37, 2.38, 2.48, 2.81, 2.82]}, "guest_Voronoi_volume_A3": 14.6, "largest_move_of_the_host_A": 0.1, "guest_Bader_charge_e": -0.5, "segregation_energy_eV": -0.9}}, {"form": "in place of Ru, on the plane (the roomiest site)", "such_places_per_nm2": 8.46, "r²SCAN": {"site_without_the_guest": {"neighbours": "12 Ru at a mean 2.71 Å", "Voronoi_volume_A3": 14.2}, "guest_off_that_site_A": 0.6, "guest_to_neighbours_A": {"Ru": [2.38, 2.39, 2.39, 2.4, 2.89, 2.89, 2.89, 2.95, 2.95, 2.97]}, "guest_Voronoi_volume_A3": 14.9, "largest_move_of_the_host_A": 0.1, "guest_Bader_charge_e": -0.5, "segregation_energy_eV": -0.59}}, {"form": "in place of Ru, 3.5 Å from the plane (the tightest site)", "such_places_per_nm2": 16.92, "r²SCAN": {"site_without_the_guest": {"neighbours": "12 Ru at a mean 2.67 Å", "Voronoi_volume_A3": 13.4}, "guest_off_that_site_A": 0.52, "guest_to_neighbours_A": {"Ru": [2.29, 2.3, 2.37, 2.73, 2.74, 2.81, 2.85]}, "guest_Voronoi_volume_A3": 14.1, "largest_move_of_the_host_A": 0.1, "guest_Bader_charge_e": -0.49, "segregation_energy_eV": -0.16}}, {"form": "in place of Ru, 1.7 Å from the plane", "such_places_per_nm2": 16.92, "r²SCAN": {"site_without_the_guest": {"neighbours": "12 Ru at a mean 2.68 Å", "Voronoi_volume_A3": 13.6}, "guest_off_that_site_A": 0.66, "guest_to_neighbours_A": {"Ru": [2.34, 2.36, 2.37, 2.4, 2.76, 2.84, 2.86, 2.9]}, "guest_Voronoi_volume_A3": 14.4, "largest_move_of_the_host_A": 0.11, "guest_Bader_charge_e": -0.52, "segregation_energy_eV": -0.15}}, {"form": "interstitial, on the plane", "such_places_per_nm2": 8.46, "r²SCAN": {"nearest_site_of_the_clean_cell_A": 1.94, "guest_to_neighbours_A": {"Ru": [2.19, 2.2, 2.21, 2.25, 2.26, 2.26, 2.66, 2.67]}, "guest_Voronoi_volume_A3": 10.3, "largest_move_of_the_host_A": 0.34, "guest_Bader_charge_e": -0.67, "segregation_energy_eV": 0.68}}], "lowest_form": {"segregation_energy_eV": {"r²SCAN": -0.9, "PBEsol": -0.88, "RPBE": -0.81}, "agreement": "The methods agree on the sign. In r²SCAN, PBEsol and RPBE the boundary binds the guest. They span 0.09 eV, or 10% of the largest."}, "cohesion": {"method": "The cell is parted at the weakest cut that was found for the clean boundary (others may be as weak) by 13 Å of vacuum, with a dipole correction, and relaxed. The change in the work of separation is the guest's energy on the faces less that in its lowest form at the boundary (Rice and Wang's measure), so a positive one strengthens it and a negative one embrittles it. This is ideal brittle parting, with no plasticity, and it matters only as far as the guest gathers there. r²SCAN relaxed 3 of the potential's forms on the faces.", "lab_check": "This sort passed its lab check, of the sign of a guest's effect on cohesion in metals. Most of those measurements are loose, and the size of the change is unchecked.", "doubts": ["Some of these results are doubtful; see the notes after them."], "with_the_guest_in_its_lowest_form_on_or_just_under_either_face": {"form": "added, 2.0 Å beyond the outermost plane of a face", "r²SCAN": {"guest_to_neighbours_A": {"Ru": [2.37, 2.37]}, "largest_move_of_the_host_A": 0.08, "guest_Bader_charge_e": -0.5, "change_in_work_function_eV": 0.2, "segregation_energy_eV": -6.65}, "change_in_work_of_separation_eV_per_guest": {"r²SCAN": -5.75, "PBEsol": -5.48, "RPBE": -5.57}, "at_this_coverage": {"r²SCAN": {"J_m2": -0.97, "percent_of_the_clean_work": -16.0}}, "agreement": "The methods agree on the sign. In r²SCAN, PBEsol and RPBE it lowers the work of separation of the boundary. They span 0.27 eV, or 5% of the largest."}, "with_the_guest_left_where_that_cut_finds_it": {"form": "1.3 Å beyond the outermost plane of a face, with one Ru site left empty 2.1 Å away", "r²SCAN": {"site_without_the_guest": {"neighbours": "7 Ru at a mean 2.61 Å"}, "guest_off_that_site_A": 2.06, "guest_to_neighbours_A": {"Ru": [2.34, 2.48]}, "largest_move_of_the_host_A": 0.08, "guest_Bader_charge_e": -0.53, "change_in_work_function_eV": 0.08, "segregation_energy_eV": -5.79}, "change_in_work_of_separation_eV_per_guest": {"r²SCAN": -4.89, "PBEsol": -4.53, "RPBE": -4.72}, "at_this_coverage": {"r²SCAN": {"J_m2": -0.83, "percent_of_the_clean_work": -13.6}}, "agreement": "The methods agree on the sign. In r²SCAN, PBEsol and RPBE it lowers the work of this parting, which isn't the easiest. They span 0.36 eV, or 7% of the largest."}, "notes_on_the_results": {"doubts": ["In r²SCAN, on the faces, the cell without the guest is magnetic, which may be an artefact."]}}, "structure": {"about": "The lowest form at the boundary, relaxed in r²SCAN, in Å, from the guest outwards. The boundary is normal to z.", "cell": [[9.367, 5.048, 0.0], [0.0, 10.095, 0.0], [0.0, 0.0, 25.381]], "atoms": "Cl 0.00 0.00 0.00; Ru 0.53 0.20 2.22; Ru -1.94 0.95 0.96; Ru -0.34 -2.33 -0.32; Ru -1.94 -0.52 -1.45; Ru 2.09 -1.61 0.97; Ru -0.35 2.78 -0.34; Ru -0.32 1.33 -2.58; Ru 0.47 -1.25 -2.63; Ru 2.87 0.93 0.97; Ru 2.01 2.05 -1.40; Ru 2.83 -0.49 -1.40; Ru -0.32 -2.33 2.20; Ru -2.71 -1.60 0.94; Ru -0.32 2.73 2.18; Ru -2.67 2.03 -1.40; Ru -1.88 -0.51 3.28; Ru 2.00 -3.02 -1.38; Ru 2.01 3.44 0.93; Ru 2.01 0.58 -3.67; Ru -4.22 0.22 -0.31; Ru -2.68 -3.04 -1.39; Ru 2.03 2.04 3.27; Ru 2.83 -0.50 3.28; Ru -2.70 3.46 0.95; Ru -0.33 -3.75 -2.57; Ru -1.89 -1.94 -3.69; Ru -2.67 0.59 -3.70; Ru -1.87 -4.12 0.95; Ru 0.47 3.82 -2.57; Ru -0.32 1.29 4.44; Ru 0.47 -1.22 4.45; Ru -2.67 2.02 3.27; Ru -4.21 0.22 2.20; Ru -0.33 -0.15 -4.86; Ru 2.01 -3.04 3.28; Ru 4.34 -2.32 -0.32; Ru 2.80 -1.94 -3.69; Ru -4.21 -1.22 -2.57; Ru 4.35 2.74 -0.31; Ru -1.89 3.11 -3.70; Ru -2.67 -3.03 3.27; Ru 4.35 1.31 -2.57; Ru 0.47 5.26 -0.31; Ru 4.34 -2.31 2.20; Ru 0.45 2.37 -4.85; Ru 2.81 4.54 -1.39; Ru 0.45 -2.68 -4.83; Ru 2.79 3.11 -3.69; Ru 4.37 2.74 2.19; Ru 0.48 5.25 2.19; Ru -0.32 -3.75 4.45; Ru 0.47 3.82 4.45; Ru 2.03 0.58 5.57; Ru -1.87 -5.55 -1.39; Ru -1.88 -1.94 5.57; Ru -2.66 0.58 5.57; Ru -4.21 -1.22 4.45; Ru 2.82 4.54 3.27; Ru 2.01 -0.86 -5.97; Ru 4.37 1.30 4.45; Ru -2.67 -4.48 -3.69; Ru -4.21 -4.84 -0.31; Ru -1.89 1.66 -5.97; Ru 4.35 -0.15 -4.85; Ru 2.81 -1.94 5.57; Ru -2.67 -0.87 -5.97; Ru -1.87 3.11 5.57; Ru 2.83 5.97 0.94; Ru -1.86 -5.56 3.26; Ru -0.32 -0.16 6.73; Ru -4.20 -4.84 2.20; Ru 2.80 1.66 -5.97; Ru -4.23 2.37 -4.85; Ru 2.80 3.10 5.57; Ru -4.23 -2.68 -4.85; Ru 2.02 5.63 -3.69; Ru -0.33 -5.20 -4.85; Ru -1.89 -3.39 -5.98; Ru 0.46 2.37 6.73; Ru 0.45 0.92 -7.13; Ru 0.47 -2.68 6.73; Ru -0.32 -1.60 -7.13; Ru 2.80 -3.39 -5.98; Ru 2.01 4.17 -5.96; Ru -2.66 -4.47 5.57; Ru -0.32 3.45 -7.13; Ru -4.24 -6.26 -2.56; Ru 4.37 -0.16 6.73; Ru 4.35 6.35 -2.57; Ru 4.36 4.89 -4.85; Ru 2.02 -0.87 7.85; Ru 2.03 5.63 5.57; Ru -1.88 1.66 7.85; Ru 0.46 -4.13 -7.13; Ru -4.22 2.37 6.73; Ru -2.66 -0.87 7.85; Ru -4.23 0.92 -7.13; Ru -4.22 -2.68 6.73; Ru -1.88 0.20 -8.25; Ru 2.81 1.65 7.85; Ru 4.36 -1.60 -7.13; Ru -0.32 -5.21 6.73; Ru 2.80 0.20 -8.25; Ru -1.88 -3.39 7.85; Ru -4.21 -6.28 4.45; Ru 2.01 -2.33 -8.25; Ru -2.67 -5.91 -5.97; Ru 4.36 6.35 4.45; Ru 2.01 2.72 -8.25; Ru -2.67 -2.32 -8.25; Ru 2.81 -3.39 7.85; Ru 4.36 3.44 -7.13; Ru 0.46 0.92 9.01; Ru -2.67 2.72 -8.25; Ru 2.02 4.18 7.85; Ru -0.32 -1.61 9.01; Ru -4.23 -4.13 -7.13; Ru 4.37 4.89 6.73; Ru 0.47 -0.52 -9.43; Ru -0.34 2.00 -9.43; Ru -0.32 3.44 9.01; Ru -1.88 -4.85 -8.25; Ru -0.34 -3.05 -9.43; Ru 0.46 -4.13 9.01; Ru -4.22 0.92 9.01; Ru 4.36 -1.61 9.01; Ru 2.80 5.25 -8.25; Ru -2.66 -5.92 7.85; Ru -1.88 0.20 10.13; Ru -4.21 -0.52 -9.43; Ru 0.47 4.52 -9.43; Ru 2.81 0.20 10.13; Ru 4.34 2.00 -9.43; Ru 2.02 -2.33 10.13; Ru 4.36 3.44 9.01; Ru 2.02 2.72 10.13; Ru -2.67 -2.32 10.12; Ru -1.87 -1.23 -10.50; Ru 2.01 1.29 -10.50; Ru -4.22 -4.13 9.01; Ru -2.67 2.72 10.13; Ru -2.68 1.29 -10.50; Ru 2.81 -1.23 -10.50; Ru 0.48 -0.52 11.31; Ru -1.87 3.81 -10.50; Ru 2.01 -3.76 -10.50; Ru -1.88 -4.85 10.13; Ru -2.68 -3.76 -10.50; Ru -0.34 2.00 11.31; Ru 2.81 3.81 -10.50; Ru -0.34 -3.05 11.31; Ru -4.21 -5.57 -9.43; Ru 2.81 5.25 10.13; Ru -0.34 0.56 -11.75; Ru 0.47 -1.97 -11.75; Ru -4.21 -0.52 11.31; Ru 0.47 3.08 -11.75; Ru 0.48 4.52 11.31; Ru 4.34 2.00 11.31; Ru 4.34 0.56 -11.75; Ru 4.34 7.05 -9.43; Ru -1.87 -1.23 12.38; Ru -0.34 -4.49 -11.75; Ru 2.01 1.29 12.38; Ru -4.21 -1.97 -11.75; Ru -2.68 1.29 12.38; Ru 2.81 -1.23 12.38; Ru -1.87 3.81 12.38; Ru 2.01 -3.76 12.38; Ru -2.68 -3.76 12.38; Ru 2.81 3.81 12.38; Ru -4.21 -5.57 11.31; Ru 4.34 5.60 -11.75; Ru 4.34 7.05 11.31; Ru -4.21 -7.01 -11.75"}, "run_times": ["relaxations with the learned potential PET-MAD, which propose the guest's sites, 3 runs (96 to 176 atoms): 72 to 321 s each on 16 vCPUs (AMD EPYC).", "r²SCAN relaxation, 11 runs (96 to 177 atoms): 79 to 404 s each on 8 vCPUs (AMD EPYC).", "r²SCAN single point, with a search for lower electronic states, in the DFT code, 2 runs (96 atoms): 659 to 835 s each on 8 vCPUs (AMD EPYC).", "PBEsol stresses of the perfect crystal, for its lattice, in the DFT code (2 atoms): 13 s on 16 vCPUs (AMD EPYC).", "PBEsol single point, with a search for lower electronic states, in the DFT code, 2 runs (96 atoms): 377 to 493 s each on 8 vCPUs (AMD EPYC).", "RPBE stresses of the perfect crystal, for its lattice, in the DFT code (2 atoms): 13 s on 16 vCPUs (AMD EPYC).", "RPBE single point, with a search for lower electronic states, in the DFT code, 2 runs (96 atoms): 423 to 478 s each on 8 vCPUs (AMD EPYC).", "r²SCAN single point, with a search for lower electronic states, in the DFT code, 10 runs (176 to 177 atoms): 57 to 324 s each on one H200.", "PBEsol single point, with a search for lower electronic states, in the DFT code (176 atoms): 743 s on 16 vCPUs (AMD EPYC).", "PBEsol single point, with a search for lower electronic states, in the DFT code, 2 runs (176 atoms): 28 s each on one H100.", "RPBE single point, with a search for lower electronic states, in the DFT code (176 atoms): 768 s on 16 vCPUs (AMD EPYC).", "RPBE single point, with a search for lower electronic states, in the DFT code, 4 runs (176 to 177 atoms): 30 to 76 s each on one H200.", "r²SCAN relaxation, in which at least one calculation stopped for want of memory, 4 runs: 288 to 4,037 s each on 16 vCPUs (AMD EPYC, Intel Xeon).", "r²SCAN relaxation, 6 runs (176 to 177 atoms): 34 to 182 s each on one H200.", "PBEsol single point, with a search for lower electronic states, in the DFT code, 2 runs (176 to 177 atoms): 25 to 39 s each on one H200."]}